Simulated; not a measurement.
{"property": "segregation of a dopant, solute or vacancy to a planar fault", "host": "Ta", "host_structure": "bcc", "fault": "top of the slip by 1/2[1 -1 1] on (1 1 0)", "guest": "Pd on a site of Ta", "series": ["Guests on sites of Ta at the top of the slip by 1/2[1 -1 1] on (1 1 0) in bcc Ta"], "definition": "A segregation energy is that of the cell with the guest at a site, less that with it at the reference, 10.6 Å from the fault's middle. A negative one means that the fault binds the guest. The crystal has slipped by 0.50 of the vector, where its energy is highest, so a negative one lowers the barrier to slip.", "method": "r²SCAN, with plane waves and PAW, in a fixed periodic cell of 108 sites, in which the faults lie 21 Å apart and the guest 9.3 Å from its images. The learned potential PET-MAD, which knows no charge, relaxed 15 starts, with the guest or its neighbours pushed off each site. r²SCAN relaxed every atom, from each ideal site, keeping each start's symmetry, with each atomic plane's centre held sideways. The plane waves faded out smoothly about a cutoff of 390 eV, with Gaussian smearing of 0.2 eV, and energies are taken to zero width. It was relaxed on 4×3×1 k-points, and its energy is on 7×6×2 (generalised). The DFT code's search for lower electronic states ran on each final structure, on the coarser mesh, and included magnetic ones. PBEsol and RPBE repeated the main sites as single points on r²SCAN's structures, at 360 and 360 eV. The structures were scaled by 0.993 for PBEsol and 1.010 for RPBE, which brings the pure host to that functional's own volume. There is no spin–orbit coupling, and no vibration or temperature. Neighbours are listed out to 3.49 Å, or to 1.22 times the nearest one's distance if that is more.", "known_errors": "These segregation energies haven't been checked against measurements. Wider or longer cells, or denser k-meshes, moved the energies of ten substitutional solutes in nonmagnetic elemental metals by 0.005 eV (5%) on average, and at most by 0.02. Larger cells weren't tried in compounds. A search with three times the starts and no symmetry changed one of 13 cases drawn at random, none of them an interstitial, by over 0.01 eV. That was Ni in TiN, by 0.06, which can leave its site in several directions. A metal's expansion is an estimate, corrected by the finer mesh's stress and a guessed stiffness, and can differ by 0.05 Å from its relaxed structure's.", "segregation_energy_on_the_site_nearest_the_fault's_middle_eV": {"r2SCAN": 0.094, "PBEsol": 0.128, "RPBE": 0.084}, "agreement": "The methods agree on the sign. They span 0.044, or 43% of their mean size.", "lowest_site_near_the_fault": {"height_ang": -5.91, "segregation_energy_eV": {"r2SCAN": 0.033, "PBEsol": 0.033, "RPBE": 0.031}}, "sites": [{"height_ang": -1.24, "segregation_energy_eV": {"r2SCAN": 0.094, "PBEsol": 0.128, "RPBE": 0.084}, "r2SCAN": {"without_the_guest": {"neighbours_ang": "6 Ta at 2.863, 2 Ta at 2.870, 2 Ta at 3.305, 2 Ta at 3.312", "bader_charge_e": -0.02}, "neighbours_ang": "2 Ta at 2.776, 2 Ta at 2.795, 1 Ta at 2.880, 1 Ta at 2.890, 1 Ta at 2.916, 1 Ta at 2.923, 2 Ta at 3.252, 2 Ta at 3.314", "move_off_the_site_ang": 0.14, "bader_charge_e": -1.33, "segregation_on_the_coarser_mesh_eV": 0.112}}, {"height_ang": -3.59, "segregation_energy_eV": {"r2SCAN": 0.144, "PBEsol": 0.153, "RPBE": 0.124}, "r2SCAN": {"without_the_guest": {"neighbours_ang": "2 Ta at 2.848, 4 Ta at 2.862, 2 Ta at 2.870, 2 Ta at 3.292, 2 Ta at 3.305, 2 Ta at 3.312", "bader_charge_e": 0.02}, "neighbours_ang": "2 Ta at 2.845, 2 Ta at 2.859, 2 Ta at 2.869, 2 Ta at 2.895, 2 Ta at 3.290, 2 Ta at 3.324, 1 Ta at 3.342, 1 Ta at 3.347", "move_off_the_site_ang": 0.03, "bader_charge_e": -1.3, "segregation_on_the_coarser_mesh_eV": 0.155}}, {"height_ang": -5.91, "segregation_energy_eV": {"r2SCAN": 0.033, "PBEsol": 0.033, "RPBE": 0.031}, "r2SCAN": {"without_the_guest": {"neighbours_ang": "2 Ta at 2.848, 4 Ta at 2.862, 2 Ta at 2.867, 2 Ta at 3.292, 4 Ta at 3.307", "bader_charge_e": 0.01}, "neighbours_ang": "2 Ta at 2.857, 6 Ta at 2.868, 3 Ta at 3.313, 1 Ta at 3.317, 2 Ta at 3.327", "move_off_the_site_ang": 0.01, "bader_charge_e": -1.33, "segregation_on_the_coarser_mesh_eV": 0.054}}, {"height_ang": -8.25, "segregation_energy_eV": {"r2SCAN": -0.007}, "r2SCAN": {"without_the_guest": {"neighbours_ang": "6 Ta at 2.862, 2 Ta at 2.867, 6 Ta at 3.306", "bader_charge_e": 0.0}, "neighbours_ang": "8 Ta at 2.868, 2 Ta at 3.321, 4 Ta at 3.326", "move_off_the_site_ang": 0.0, "bader_charge_e": -1.34, "segregation_on_the_coarser_mesh_eV": 0.014}}, {"height_ang": -10.59, "role": "the reference", "stands_at_eV": 0.0, "r2SCAN": {"without_the_guest": {"neighbours_ang": "8 Ta at 2.862, 6 Ta at 3.305", "bader_charge_e": 0.0}, "neighbours_ang": "8 Ta at 2.868, 6 Ta at 3.324", "move_off_the_site_ang": 0.0, "bader_charge_e": -1.33}}], "change_in_the_fault's_energy_for_each_percent_of_those_sites_mJ_per_m2": {"about": "It's an estimate for dilute guests spread at random, with no segregation. One part sums the energies on the 6 atomic planes of Ta nearest the fault, and is uncertain by about 0.9, from the reference alone. The other is from the fault's own stress, as each per cent changes the lattice by −0.072%, taken as alike along all axes.", "r2SCAN": 10.4, "its_parts": {"from_the_sites": 11.2, "from_the_lattice": -0.8}}, "relaxation_volume_at_the_reference_from_the_cell's_pressure_r2SCAN_ang3": -3.9, "clean_fault_r2SCAN": {"energy_mJ_per_m2": 765, "expansion_along_the_normal_ang": 0.14, "volume_for_each_site_ang3": 18.17}, "perfect_crystal_r2SCAN": {"space_group": "Im-3m (229)", "unstrained_cell_to_which_the_indices_refer": {"a_ang": 3.305, "b_ang": 3.305, "c_ang": 3.305, "alpha": 90.0, "beta": 90.0, "gamma": 90.0}, "bulk_modulus_at_fixed_shape_and_sites_GPa": 200}, "structures_r2SCAN": {"about": "The atoms are those nearest the guest, in Å from it, with z along the fault's normal.", "cell_ang": [[7.633, -5.397, 0.0], [1.908, 10.794, 0.0], [-1.431, 0.0, 21.175]], "at_a_height_of_-1.24_ang": ["Pd 0.000 0.000 0.000", "Ta -0.976 -1.343 -2.225", "Ta 0.967 1.345 -2.229", "Ta 0.925 -2.633 0.155", "Ta -0.936 2.630 0.161", "Ta 2.878 -0.001 0.098", "Ta -2.888 -0.001 0.101", "Ta 1.396 0.018 2.560", "Ta -1.409 -0.011 2.561", "Ta 1.925 -1.367 -2.234", "Ta -1.931 1.367 -2.232", "Ta 1.915 2.700 0.150", "Ta -1.925 -2.695 0.152", "Ta 0.480 2.740 2.647", "Ta -0.488 -2.746 2.646", "Ta 2.367 -2.693 2.610", "Ta -2.379 2.702 2.613", "Ta -0.003 -0.001 -4.527", "Ta -0.004 -4.029 -2.179", "Ta -0.007 4.031 -2.180", "Ta 3.814 1.347 -2.195", "Ta -3.824 -1.348 -2.194", "Ta -3.822 2.698 0.150", "Ta -4.259 -0.003 2.617", "Ta 3.333 2.703 2.627", "Ta -3.341 -2.706 2.626", "Ta -0.490 1.340 4.944", "Ta 0.480 -1.342 4.945"], "at_the_reference": ["Pd 0.000 0.000 0.000", "Ta 0.957 1.354 -2.339", "Ta 2.867 -0.003 -0.001", "Ta -0.957 -1.354 2.339", "Ta -2.867 0.003 0.001", "Ta 0.957 1.353 2.340", "Ta -0.957 -1.353 -2.340", "Ta -0.959 2.705 0.000", "Ta 0.959 -2.705 0.000", "Ta -1.919 1.358 -2.349", "Ta 1.919 -1.358 2.349", "Ta -1.919 1.359 2.349", "Ta 1.920 2.714 0.000", "Ta -1.920 -2.714 0.000", "Ta 1.919 -1.359 -2.349", "Ta 3.806 1.341 2.325", "Ta -3.806 -1.341 -2.325", "Ta -0.004 4.036 -2.325", "Ta 0.004 -4.036 2.325", "Ta 0.000 0.001 -4.659", "Ta 0.000 -0.001 4.659", "Ta -0.003 4.037 2.325", "Ta 0.003 -4.037 -2.325", "Ta 3.808 1.343 -2.326", "Ta -3.808 -1.343 2.326", "Ta 3.816 -2.699 0.000"]}, "run_times": ["r²SCAN relaxation of the perfect crystal, in the DFT code (1 atoms): 18 s on 8 vCPUs (AMD EPYC).", "r²SCAN single points of the perfect crystal, in the DFT code (9 atoms): 131 s on 8 vCPUs (AMD EPYC).", "r²SCAN relaxations and single points along a slip, in the DFT code (9 atoms): 742 s on 16 vCPUs (AMD EPYC).", "a search of a guest's sites and forms on the learned potential PET-MAD (108 atoms): 25 s on 16 vCPUs (Intel Xeon).", "r²SCAN runs of the wide cell without a guest, in the DFT code, 2 runs (108 atoms): 294 to 974 s each on 16 vCPUs (AMD EPYC).", "r²SCAN relaxation and single point of a guest at one site, in the DFT code, 5 runs (108 atoms): 2,505 to 6,973 s each on 16 vCPUs (AMD EPYC, Intel Xeon).", "PBEsol search for the perfect crystal's volume, in the DFT code (1 atoms): 7 s on 8 vCPUs (AMD EPYC).", "PBEsol single points on r²SCAN's structures, in the DFT code, 4 runs (108 atoms): 1,392 to 3,005 s each on 16 vCPUs (AMD EPYC 9755, Intel Xeon 6975P-C).", "RPBE search for the perfect crystal's volume, in the DFT code (1 atoms): 6 s on 8 vCPUs (AMD EPYC).", "RPBE single points on r²SCAN's structures, in the DFT code, 4 runs (108 atoms): 1,400 to 1,950 s each on 16 vCPUs (AMD EPYC 9755, Intel Xeon 6975P-C)."]}